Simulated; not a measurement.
{"material": "R-3m B(10-11) on Fm-3m PbSe(111)", "family": "junctions of semiconductors and insulators", "design": {"substrate": "PbSe", "film": "B", "fit": 1}, "method": "One abrupt interface between two stoichiometric slabs in vacuum, at 0 K, with the film strained to the substrate. Indices are on the axes of each space group's standard setting. Each crystal was relaxed beforehand in r²SCAN+rVV10 in VASP. The learned potential PET-MAD ranked its faces and endings, and with D3 chose the arrangement, and but for magnetic metals and some other magnets set the film's thinning and inner displacements and each slab's far face, which DFT holds as they are. r²SCAN+rVV10 in our DFT code (PAW, 480 eV, dipole correction) relaxed up to 6 Å on each side of the interface, and the same atoms of each slab alone, for up to three pairs of endings. The values are those of the pair with the highest work of separation less the cost of its two cuts, which is the potential's less what the bare slabs gain in DFT. Band edges are those of the unstrained bulk crystals in HSE06, plus any spin–orbit shift, lined up by the atoms' potentials in each slab's middle, and followed to the interface along any field there. The spin–orbit shifts of PbSe are HSE06's own, on that build. They're how far the whole zone's edges move, against the mean potential, when the coupling is turned on.", "check_against_measurements": {"summary": "The valence offsets were compared with published measurements on 103 pairs, whatever face was measured, and the conduction offsets on 40, many of them derived from measured gaps. They were 0.91 and 0.93 eV off (root mean square). Half of the valence offsets were within 0.38 eV, but 19 missed by over 1 eV, and the worst by 3.9 eV. Sorted afterwards, those with a face that is said to be made neutral by a partly filled plane, or with a warning of a field, did no better than predicting no change, and those with a gap of over 6 eV were about 1.2 eV off. The work and the dipole are unchecked. About a fifth of the library was added after this comparison: most of its magnets, ordered alloys and semimetals, every crystal of over 24 atoms, and those with Pr, Nd or a noble gas.", "properties": {"valence offset": {"bar": "missed, with a mean error in a change of 0.92 eV, against a bar of 0.35 and 1.76 for predicting no change", "least_change_taken_as_resolved": "0.95 eV"}, "conduction offset": {"bar": "missed, with a mean error in a change of 0.70 eV, against a bar of 0.35 and 1.42 for predicting no change", "least_change_taken_as_resolved": "0.95 eV"}}}, "known_limit": "Our DFT code often warns that a k-mesh, which is shifted off Γ, lacks the crystal's symmetry. For 107 bulk crystals with that warning, the HSE06 gaps were within 0.1 eV of VASP's. Its effect on the slabs is untested.", "warnings": ["Nothing tests how far the two crystals would react in time, or whether this interface could be grown. Other faces, endings or oxygen contents can give very different values."], "caution": "Some of these results are doubtful; see the notes after them.", "substrate": {"formula": "PbSe", "space_group": "Fm-3m", "lattice_lengths_A": [6.145, 6.145, 6.145], "face": "(111)", "cells_in_the_ending": 2, "outer_planes_before_relaxing": "Pb, Se₂ at 1.8 Å", "on_the_relaxed_bare_face": "each element's outermost atom lies at a depth of 0.0 Å for Pb and 1.3 Å for Se", "hse06_gap_eV": 0.15, "r2scan_rvv10_gap_without_spin_orbit_coupling_eV": 0.57, "spin_orbit_coupling_included": true, "bare_ionisation_energy_eV": 4.08, "bare_electron_affinity_eV": 3.93}, "film": {"formula": "B", "space_group": "R-3m", "lattice_lengths_A": [4.896, 4.896, 12.508], "face": "(10-11)", "cells_in_the_ending": 1, "outer_planes_before_relaxing": "B₂, B₂ at 0.6 Å, B₄ at 1.5 Å, B₂ at 2.4 Å", "note": "The lattice lengths are the unstrained crystal's, and the bare levels the strained film's.", "hse06_gap_eV": 2.05, "r2scan_rvv10_gap_without_spin_orbit_coupling_eV": 1.59, "spin_orbit_coupling_included": false, "bare_ionisation_energy_eV": 5.35, "bare_electron_affinity_eV": 3.3}, "fit": "3 cells of B(10-11) on 4 of PbSe(111), with [10-1-2] along [10-1], in 65.4 Å² and 200 atoms; the film is strained by +2.5% and −1.3% in the plane and −0.2% along its normal", "values": {"valence_offset_eV": null, "conduction_offset_eV": null, "work_of_separation_J_per_m2": null, "shortest_distance_across_A": 2.04, "interface_dipole_eV": null, "alignment": null}, "standard_errors": {}, "definitions": {"valence_offset_eV": "The film's valence edge less the substrate's.", "conduction_offset_eV": "The film's conduction edge less the substrate's.", "work_of_separation_J_per_m2": "The energy to part the interface into two relaxed slabs, with the film still strained.", "shortest_distance_across_A": "The shortest distance between an atom of the substrate and one of the film.", "interface_dipole_eV": "How far joining raises the film's levels against the substrate's, from where a common vacuum level puts them."}, "search": ["PbSe(111) is made neutral by a partly filled outer plane, and ends, before relaxing and in 2 cells of its face, in Pb, Se₂ at 1.8 Å", "B ends, before relaxing and in one cell of its face, in B₂, B₂ at 0.6 Å, B₄ at 1.5 Å, B₂ at 2.4 Å"], "other_endings": [], "bonding": "shortest distance across 2.04 Å (B–Se, the film's atom first); contacts within 1.17 times their covalent radii and 0.7 Å of both atoms' shortest: B–Se 4.6 per nm² at 2.04–2.18 Å, B–Pb 4.6 per nm² at 2.35–2.45 Å", "structure": {"cell_A": [[-8.69, 0.0, 0.0], [4.345, -7.526, 0.0], [0.0, 0.0, 53.76]], "symbols": "Pb Se Se Pb Pb Se Se Pb Pb Se Se Pb Pb Se Se Pb Pb Se Se Pb Pb Se Se Pb Pb Se Se Pb Pb Se Se Pb Pb Se Se Pb Pb Se Se Pb Pb Se Se Pb Pb Se Se Pb Pb Se Se Pb Pb Se Se Pb B B B B B B B B B B B B B B B B B B B B B B B B B B B B B B B B B B B B B B B B B B B B B B B B B B B B B B B B B B B B B B B B B B B B B B B B B B B B B B B B B B B B B B B B B B B B B B B B B B B B B B B B B B B B B B B B B B B B B B B B B B B B B B B B B B B B B B B B B B B B B B B B", "substrate_atoms": 56, "positions_from_the_learned_potential_A": [[-0.1, -5.08, 6.59], [-2.11, -6.23, 8.09], [-0.09, -2.56, 7.97], [2.16, -3.78, 9.9], [-2.23, -3.79, 9.77], [0.05, -4.98, 11.66], [-4.4, -5.05, 11.59], [-2.17, -6.27, 13.4], [-0.0, -2.51, 13.4], [2.17, -3.76, 15.18], [-2.17, -3.76, 15.18], [-0.0, -5.02, 16.95], [-4.35, -5.02, 16.95], [-2.17, -6.27, 18.72], [-0.0, -2.51, 18.72], [2.17, -3.76, 20.5], [-2.17, -3.76, 20.5], [-0.0, -5.02, 22.27], [-4.35, -5.02, 22.27], [-2.17, -6.27, 24.05], [-0.0, -2.51, 24.05], [-6.51, -3.71, 25.73], [-2.09, -3.72, 25.88], [-0.01, -4.95, 27.43], [-4.97, -5.37, 28.94], [-2.31, -6.03, 29.04], [0.15, -2.57, 29.17], [-1.13, -4.28, 31.06], [-2.28, -1.32, 6.59], [-4.28, -2.46, 8.09], [2.08, -6.32, 7.97], [-0.01, -0.01, 9.9], [-4.4, -0.03, 9.77], [-2.12, -1.22, 11.66], [-6.57, -1.28, 11.59], [-4.35, -2.51, 13.4], [2.17, -6.27, 13.4], [-0.0, -0.0, 15.18], [-4.35, -0.0, 15.18], [-2.17, -1.25, 16.95], [-6.52, -1.25, 16.95], [-4.35, -2.51, 18.72], [2.17, -6.27, 18.72], [-0.0, -0.0, 20.5], [-4.35, -0.0, 20.5], [-2.17, -1.25, 22.27], [-6.52, -1.25, 22.27], [-4.35, -2.51, 24.05], [2.17, -6.27, 24.05], [-0.06, -0.11, 25.95], [-4.37, -0.0, 25.67], [-2.0, -1.47, 27.7], [-6.56, -1.25, 27.43], [-5.2, -3.22, 30.65], [3.02, -7.08, 31.11], [-5.17, -0.28, 30.91], [-3.06, -3.23, 47.17], [-4.65, -3.23, 47.11], [-3.85, -1.65, 46.72], [0.49, -7.32, 46.72], [-2.4, -2.33, 45.87], [-2.4, -4.13, 45.88], [-0.93, -6.62, 45.8], [-5.27, -2.34, 45.8], [0.54, -7.19, 44.93], [-3.81, -1.78, 44.94], [-2.88, -3.23, 44.46], [-4.66, -3.23, 44.36], [-4.29, -0.72, 43.36], [-6.09, -0.71, 43.25], [-0.8, -6.78, 42.77], [-5.15, -2.18, 42.77], [0.66, -7.37, 41.93], [-3.68, -1.59, 41.93], [-2.2, -4.1, 41.84], [-2.2, -2.35, 41.84], [-5.08, -2.17, 41.0], [-0.73, -6.78, 41.0], [-4.17, -0.72, 40.5], [-5.96, -0.72, 40.4], [-5.62, -3.22, 39.36], [-3.06, -0.72, 39.26], [-2.15, -4.28, 38.76], [-2.15, -2.18, 38.76], [-5.02, -2.35, 37.92], [-0.68, -6.61, 37.92], [-3.55, -1.59, 37.83], [0.8, -7.36, 37.83], [-2.08, -2.17, 36.99], [-2.08, -4.27, 36.99], [-5.48, -3.22, 36.51], [-2.94, -0.71, 36.4], [-2.56, -3.21, 35.41], [-4.36, -3.22, 35.28], [-3.44, -1.79, 34.8], [-3.41, -4.65, 34.83], [-1.96, -2.33, 33.92], [-1.95, -4.09, 33.96], [-0.49, -6.61, 33.88], [-4.85, -2.35, 33.85], [-3.37, -4.8, 33.08], [-3.39, -1.69, 33.04], [-2.56, -3.25, 32.57], [-4.25, -3.27, 32.43], [-7.4, -0.72, 47.17], [-0.3, -0.72, 47.11], [-3.85, -6.66, 46.72], [-3.85, -4.81, 46.72], [-2.4, -7.35, 45.87], [-6.74, -1.62, 45.88], [-5.27, -4.11, 45.8], [3.42, -7.36, 45.8], [-3.81, -4.68, 44.93], [-3.81, -6.79, 44.94], [-7.23, -0.72, 44.46], [-0.32, -0.72, 44.36], [-4.29, -5.73, 43.36], [2.6, -5.73, 43.25], [-5.15, -4.28, 42.77], [3.54, -7.2, 42.77], [-3.68, -4.86, 41.93], [-3.68, -6.61, 41.93], [-6.55, -1.59, 41.84], [-2.2, -7.36, 41.84], [3.61, -7.19, 41.0], [-5.08, -4.27, 41.0], [-4.17, -5.73, 40.5], [2.73, -5.74, 40.4], [-1.27, -0.71, 39.36], [-3.06, -5.73, 39.26], [-6.49, -1.77, 38.76], [-2.15, -7.2, 38.76], [3.67, -7.37, 37.92], [-5.02, -4.1, 37.92], [-3.55, -6.61, 37.83], [-3.54, -4.86, 37.83], [-2.08, -7.19, 36.99], [-6.42, -1.76, 36.99], [-1.14, -0.72, 36.51], [-2.94, -5.73, 36.4], [-6.91, -0.73, 35.39], [-0.0, -0.74, 35.3], [-3.41, -6.8, 34.87], [0.91, -2.15, 34.75], [-1.98, -7.35, 33.94], [-6.33, -1.57, 33.87], [-4.82, -4.12, 33.88], [3.87, -7.32, 33.96], [0.95, -2.24, 32.97], [-3.36, -6.61, 33.11], [-6.91, -0.63, 32.49], [0.05, -0.47, 32.46], [1.29, -5.73, 47.17], [-0.3, -5.74, 47.11], [0.49, -4.16, 46.72], [0.49, -2.3, 46.72], [1.95, -4.84, 45.87], [1.95, -6.63, 45.88], [-0.93, -1.6, 45.8], [-0.93, -4.85, 45.8], [0.54, -2.17, 44.93], [0.54, -4.28, 44.94], [1.46, -5.74, 44.46], [-0.32, -5.73, 44.36], [0.06, -3.23, 43.36], [-1.74, -3.22, 43.25], [-0.8, -1.77, 42.77], [-0.81, -4.69, 42.77], [0.66, -2.35, 41.93], [0.66, -4.1, 41.93], [2.14, -6.61, 41.84], [2.14, -4.86, 41.84], [-0.73, -4.68, 41.0], [-0.73, -1.76, 41.0], [0.18, -3.22, 40.5], [-1.61, -3.23, 40.4], [-1.27, -5.73, 39.36], [1.28, -3.22, 39.26], [2.2, -6.78, 38.76], [2.2, -4.69, 38.76], [-0.68, -4.86, 37.92], [-0.68, -1.59, 37.92], [0.8, -4.1, 37.83], [0.8, -2.35, 37.83], [2.27, -4.68, 36.99], [2.27, -6.78, 36.99], [-1.14, -5.73, 36.51], [1.42, -3.22, 36.39], [1.77, -5.72, 35.4], [-0.01, -5.71, 35.3], [0.95, -4.27, 34.79], [0.89, -7.18, 34.86], [2.41, -4.9, 33.91], [2.36, -6.64, 34.01], [-0.49, -1.56, 33.82], [-0.44, -4.85, 33.86], [0.94, -7.35, 33.11], [1.02, -4.16, 33.01], [1.9, -5.93, 32.51], [0.19, -5.74, 32.47]], "relaxed_positions_A": [[-0.1, -5.08, 6.59], [-2.11, -6.23, 8.09], [-0.09, -2.56, 7.97], [2.16, -3.78, 9.9], [-2.23, -3.79, 9.77], [0.05, -4.98, 11.66], [-4.4, -5.05, 11.59], [-2.17, -6.27, 13.4], [0.0, -2.51, 13.4], [2.17, -3.76, 15.18], [-2.17, -3.76, 15.18], [0.0, -5.02, 16.95], [-4.35, -5.02, 16.95], [-2.17, -6.27, 18.72], [0.0, -2.51, 18.72], [2.17, -3.76, 20.5], [-2.17, -3.76, 20.5], [0.0, -5.02, 22.27], [-4.35, -5.02, 22.27], [-2.17, -6.27, 24.05], [0.0, -2.51, 24.05], [-6.48, -3.72, 25.74], [-2.08, -3.75, 25.88], [0.04, -4.96, 27.42], [-4.99, -5.38, 28.85], [-2.3, -6.02, 29.0], [0.13, -2.6, 29.17], [-1.16, -4.27, 30.98], [-2.28, -1.32, 6.59], [-4.28, -2.46, 8.09], [2.08, -6.32, 7.97], [-0.01, -0.01, 9.9], [-4.4, -0.03, 9.77], [-2.12, -1.22, 11.66], [-6.57, -1.28, 11.59], [-4.35, -2.51, 13.4], [2.17, -6.27, 13.4], [0.0, 0.0, 15.18], [-4.35, 0.0, 15.18], [-2.17, -1.25, 16.95], [-6.52, -1.25, 16.95], [-4.35, -2.51, 18.72], [2.17, -6.27, 18.72], [0.0, 0.0, 20.5], [-4.35, 0.0, 20.5], [-2.17, -1.25, 22.27], [-6.52, -1.25, 22.27], [-4.35, -2.51, 24.05], [2.17, -6.27, 24.05], [-0.06, -0.1, 26.01], [-4.36, -0.03, 25.7], [-2.03, -1.49, 27.67], [-6.51, -1.26, 27.4], [-5.19, -3.22, 30.59], [3.0, -7.08, 31.04], [-5.23, -0.33, 30.85], [-3.06, -3.21, 47.19], [-4.65, -3.22, 47.14], [-3.86, -1.63, 46.75], [0.49, -7.31, 46.74], [-2.4, -2.32, 45.9], [-2.4, -4.11, 45.9], [-0.93, -6.61, 45.82], [-5.27, -2.33, 45.83], [0.53, -7.17, 44.96], [-3.81, -1.76, 44.96], [-2.89, -3.21, 44.48], [-4.67, -3.21, 44.38], [-4.29, -0.7, 43.38], [-6.09, -0.7, 43.27], [-0.81, -6.77, 42.79], [-5.15, -2.16, 42.8], [0.66, -7.35, 41.95], [-3.68, -1.58, 41.95], [-2.21, -4.08, 41.86], [-2.2, -2.33, 41.86], [-5.08, -2.16, 41.02], [-0.73, -6.76, 41.02], [-4.17, -0.7, 40.52], [-5.96, -0.7, 40.42], [-5.62, -3.21, 39.39], [-3.07, -0.7, 39.28], [-2.15, -4.26, 38.78], [-2.15, -2.16, 38.79], [-5.03, -2.34, 37.94], [-0.68, -6.6, 37.95], [-3.55, -1.58, 37.86], [0.8, -7.35, 37.85], [-2.08, -2.16, 37.01], [-2.08, -4.25, 37.01], [-5.49, -3.21, 36.52], [-2.93, -0.7, 36.41], [-2.59, -3.19, 35.39], [-4.39, -3.21, 35.28], [-3.45, -1.78, 34.78], [-3.43, -4.63, 34.83], [-1.99, -2.32, 33.91], [-1.98, -4.08, 33.95], [-0.51, -6.6, 33.89], [-4.87, -2.34, 33.83], [-3.4, -4.78, 33.07], [-3.41, -1.67, 33.02], [-2.57, -3.24, 32.55], [-4.26, -3.25, 32.41], [-7.41, -0.7, 47.19], [-0.3, -0.71, 47.14], [-3.86, -6.65, 46.75], [-3.86, -4.8, 46.74], [-2.4, -7.33, 45.9], [-6.74, -1.6, 45.9], [-5.28, -4.1, 45.82], [3.42, -7.35, 45.83], [-3.81, -4.67, 44.96], [-3.81, -6.78, 44.96], [-7.23, -0.71, 44.48], [-0.32, -0.7, 44.38], [-4.29, -5.72, 43.38], [2.6, -5.72, 43.27], [-5.15, -4.26, 42.79], [3.54, -7.18, 42.8], [-3.68, -4.84, 41.95], [-3.68, -6.6, 41.95], [-6.55, -1.58, 41.86], [-2.2, -7.35, 41.86], [3.61, -7.18, 41.02], [-5.08, -4.25, 41.02], [-4.17, -5.72, 40.52], [2.73, -5.72, 40.42], [-1.27, -0.7, 39.39], [-3.07, -5.72, 39.28], [-6.49, -1.75, 38.78], [-2.15, -7.18, 38.79], [3.66, -7.35, 37.94], [-5.03, -4.09, 37.95], [-3.55, -6.59, 37.86], [-3.55, -4.84, 37.85], [-2.08, -7.18, 37.01], [-6.42, -1.75, 37.01], [-1.15, -0.71, 36.52], [-2.93, -5.72, 36.41], [-6.93, -0.73, 35.39], [-0.03, -0.72, 35.29], [-3.42, -6.79, 34.86], [0.9, -2.15, 34.75], [-2.0, -7.34, 33.94], [-6.36, -1.58, 33.87], [-4.84, -4.11, 33.86], [3.85, -7.3, 33.94], [0.92, -2.24, 32.97], [-3.39, -6.6, 33.1], [-6.96, -0.63, 32.5], [0.01, -0.47, 32.44], [1.28, -5.72, 47.19], [-0.3, -5.72, 47.14], [0.49, -4.14, 46.75], [0.49, -2.29, 46.74], [1.95, -4.83, 45.9], [1.95, -6.62, 45.9], [-0.93, -1.59, 45.82], [-0.93, -4.84, 45.83], [0.53, -2.16, 44.96], [0.54, -4.27, 44.96], [1.46, -5.72, 44.48], [-0.32, -5.72, 44.38], [0.06, -3.21, 43.38], [-1.75, -3.21, 43.27], [-0.81, -1.75, 42.79], [-0.81, -4.67, 42.8], [0.66, -2.34, 41.95], [0.66, -4.09, 41.95], [2.14, -6.59, 41.86], [2.14, -4.84, 41.86], [-0.74, -4.67, 41.02], [-0.73, -1.75, 41.02], [0.18, -3.21, 40.52], [-1.61, -3.21, 40.42], [-1.27, -5.72, 39.39], [1.28, -3.21, 39.28], [2.2, -6.77, 38.78], [2.19, -4.67, 38.79], [-0.68, -4.84, 37.94], [-0.68, -1.58, 37.95], [0.79, -4.08, 37.86], [0.8, -2.33, 37.85], [2.26, -4.67, 37.01], [2.27, -6.76, 37.01], [-1.15, -5.71, 36.52], [1.42, -3.21, 36.4], [1.75, -5.71, 35.39], [-0.04, -5.71, 35.3], [0.93, -4.26, 34.78], [0.88, -7.16, 34.85], [2.38, -4.88, 33.89], [2.35, -6.61, 33.99], [-0.52, -1.55, 33.82], [-0.47, -4.83, 33.86], [0.92, -7.32, 33.09], [0.99, -4.15, 33.0], [1.87, -5.91, 32.49], [0.15, -5.73, 32.45]], "largest_force_eV_per_A": 0.077}, "notes_on_the_results": {"warnings": ["PbSe's bare levels, and so the dipole, are those of its partly filled plane, and may be far from a real surface's. So may the line-up, where the crystals hardly bond.", "Spin–orbit coupling may close or invert PbSe's gap, so its edges may be out by a few tenths of an eV.", "The slab of B carries a field. The values are less sure for that.", "Alone, the slab of B has states deep in its gap, as a face that isn't fully reconstructed does. Its bare levels, the dipole and the work may therefore be far from a real surface's, and so may the line-up where the crystals hardly bond.", "The joined cell has next to no gap in r²SCAN, so the offsets depend on how the states there are filled.", "The joined cell has rearranged, moving an atom of Se in PbSe by 2.0 Å, and another search could end elsewhere.", "The comparison with measurements had no search of the whole zone, and took every spin–orbit shift from r²SCAN, so it doesn't test how the edges of PbSe are found here."], "why_null": "Values of work_of_separation_J_per_m2, valence_offset_eV, conduction_offset_eV, interface_dipole_eV and alignment that aren't known to be sound are left out."}, "run_times": ["structure search with the learned potential PET-MAD and D3 (200 atoms): 449 s on 16 vCPUs (Intel Xeon).", "r²SCAN+rVV10 potentials and edges of a bulk crystal in our DFT code, 2 runs (2 to 12 atoms): 4 s each on 16 vCPUs (AMD EPYC).", "HSE06 band edges of a bulk crystal in our DFT code, 2 runs (2 to 12 atoms): 6 to 7 s each on 16 vCPUs (AMD EPYC, Intel Xeon).", "r²SCAN+rVV10 relaxation of a slab in our DFT code, 3 runs (56 to 200 atoms): 70 to 337 s each on 16 vCPUs (Intel Xeon).", "r²SCAN+rVV10 single point of a slab in our DFT code, 3 runs (56 to 200 atoms): 75 to 392 s each on 16 vCPUs (Intel Xeon).", "HSE06 band edges of PbSe, at listed points and over the zone, in our DFT code (2 atoms): 9 s on 16 vCPUs (Intel Xeon).", "HSE06 band edges of PbSe over the zone, without and with spin–orbit coupling, each started from r²SCAN, in our DFT code (2 atoms): 41 s on 16 vCPUs (Intel Xeon).", "HSE06 band edges of B, at listed points and over the zone, in our DFT code (12 atoms): 10 s on 16 vCPUs (AMD EPYC)."]}